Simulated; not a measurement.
{"formula": "Cs3CmSb2O6", "space_group": "P-3m1", "property": "magnetic ordering temperature, exchange couplings and magnons", "method": {"name": "r²SCAN fit to collinear orders' energies, with a classical Monte Carlo", "program": "The DFT code and UppASD 6.0.2", "known_error": "Our tests had too few crystals with such spins to give its error."}, "notes": ["These values belong to the calculated collinear order, which may well not be the real one, and another order would have others.", "The couplings are from the energies of collinear orders, with the relaxed crystal held. 6 runs were made, in cells of up to 24 atoms. The k-meshes have 18 to 36 points.", "The Curie–Weiss temperature is much rougher than an ordering temperature, and can have the wrong sign where couplings compete.", "With the same couplings, quantum spins S would have mean-field and Curie–Weiss temperatures (S + 1)/S times as large as these classical ones.", "The remaining notes are on the crystal's structure and ground state.", "Nearly all the compounds of Cm from which the hull is built are copies of like elements' compounds, so a missing competing phase is likelier than usual.", "The gap in r²SCAN is typically 20 to 30% too narrow, by our tests.", "With spin–orbit coupling a gap in r²SCAN is usually too narrow, so it needn't be nearer the real one than the gap without.", "r²SCAN can choose the wrong magnetic order, or give one to a crystal that really has none."], "caution": "Some of these results are doubtful; see the notes after them.", "values": {"neel_temperature_K": null}, "structure": {"cell": {"a": 6.336, "c": 7.919}, "sites": [["Cs", "1a", 0, 0, 0], ["Cs", "2d", "1/3", "2/3", 0.3294], ["Cm", "1b", 0, 0, 0.5], ["Sb", "2d", "1/3", "2/3", 0.7863], ["O", "6i", 0.1762, 0.8238, 0.6727]], "relaxed_in": "r²SCAN", "starting_structure": "a guess, made by putting other elements into another crystal's structure, with its cell estimated from like compounds, by learned potentials and a fit to DFT's volumes"}, "ground_state": {"method": "r²SCAN", "program": "dft", "energy_above_hull_meV_per_atom": 0, "magnetic_order": "antiferromagnetic"}, "notes_on_the_results": {"notes": ["Because of the f moments of Cm, none of the figures below is given as a value.", "They are fitted to E = −Σ J e·e over pairs of unit vectors, so a positive J favours parallel spins. There are 2 couplings, out to 7.9 Å, which take in those of longer bonds. Of the couplings, 1 is too small to tell from none, and taken as none. The fit misses the energies by 0.02 meV per spin, where those energies span 1.1 meV per spin. The spins are Cm 7.0 μB, by the orders' net moments. Spin–orbit coupling is left out, and the functional describes the f moments of Cm badly, so what follows may be far from the truth.", "The chief couplings in meV, each with the first atom's number of such neighbours and how their spins lie: Cm–Cm −0.27 (6 at 6.34 Å, 67% opposed).", "All of one atom's couplings add up to: Cm +0.54 meV. In such a sum each counts as positive where it favours this order. In the model, parallel spins lie 1.1 meV per spin above this order, with the structure held.", "Cooled in UppASD, the model ends in a spiral or canted state, 0.14 meV per spin below this order. That gain is 33.3% of the cooled state's energy. In that state the Cm–Cm pairs at 6.34 Å that are parallel in this order have a mean cosine of −0.50, and the Cm–Cm pairs at 6.34 Å that are opposed in this order have a mean cosine of −0.50.", "In a classical Monte Carlo (UppASD) the cooled state orders at 0.96 K, against 3.1 K in mean field. That state isn't the collinear order that was calculated. In one direction its order has next to no stiffness, since its layers or chains are hardly coupled or since couplings cancel, and a lone layer or chain of such spins never quite orders. So the Monte Carlo's figure is only an estimate: the temperature at which the order spreads across the finite sample that was simulated, or across one of its layers. Whether and where the real crystal orders would depend on its anisotropy and on quantum fluctuations, which are left out. The Curie–Weiss temperature is −6.3 K for these classical spins."]}, "run_times": {"this_property": ["r²SCAN single point, 2 runs (24 atoms, 24 k-points, spin-polarised): 43 to 54 s each on 16 vCPUs (Intel Xeon).", "r²SCAN single point, 4 runs (24 atoms, spin-polarised): from 53 s (36 k-points) to 2.2 min (18 k-points) on 4 vCPUs (Intel Xeon), summing to 6.9 min.", "UppASD, classical Heisenberg Monte Carlo temperature scan with the model's ground state (2 spins and 6 couplings per cell, supercells of some thousands of spins): 59 s on 16 vCPUs (AMD EPYC).", "Together these used 69 vCPU-minutes."]}}